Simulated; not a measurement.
{"property": "energy of slip along a plane", "host": "AlAs", "host_structure": "zinc-blende", "slip": "slip by 1/6[1 1 -2] on (1 1 1), in the glide set", "condition": "10×10²⁰ free electrons per cm³", "series": ["The slip by 1/6[1 1 -2] on (1 1 1), in the glide set in zinc-blende AlAs, by free carriers"], "definition": "It's the generalised stacking-fault energy: the excess over the perfect crystal, for each unit of area, as the crystal above a plane slips on that below. Its highest value is the unstable fault energy, and isn't a dislocation's Peierls barrier. On the straight path the atoms and the cell relax only along the normal. No atom relaxes along the vector, and the plane keeps its smallest cell, so a lower route may exist. The carriers have a uniform background of opposite charge in place of dopants, in the neutral crystal's lattice. The smearing weakens their binding, and a deep level can draw only on the carriers of this short cell.", "method": "r²SCAN, with plane waves and PAW, in a leaning periodic cell of 14 atoms with no vacuum, and one slip plane in its 23 Å. The learned potential PET-MAD mapped 99 shifts, up to 0.8 Å to either side of the straight path, in the unstrained neutral crystal. It found no route over 4% lower, and r²SCAN's top fell by under 2% when it was shaken and freed sideways. The plane waves faded out smoothly about a cutoff of 390 eV, with Gaussian smearing of 0.1 eV, and energies are taken to zero width. It was relaxed on 9×9×1 (generalised) k-points, and its energy is on 20×20×2 (generalised). The DFT code's search for lower electronic states ran on each final structure, and included magnetic ones. HSE06, PBEsol and LDA repeated the highest points and the end as single points on r²SCAN's structures, at 300, 300 and 300 eV. The structures were scaled by 0.999 for PBEsol and 0.991 for LDA, which brings the pure host to that functional's own volume. HSE06 took the coarser mesh, and its energies add r²SCAN's change from that to the finer one. There is no spin–orbit coupling, and no vibration or temperature. Neighbours are listed out to 3.00 Å, or to 1.22 times the nearest one's distance if that is more.", "known_errors": "The energy of slip hasn't been checked against measurements. Cells half as long again moved six curves' tops by 0.3% on average. A search on a wider grid, with about four times the points, found no lower unbroken path for any of 20 curves drawn at random. The effect of strain or of carriers hasn't been checked against measurements.", "geometry_r2SCAN": {"vector_in_the_printed_cells_ang": [2.008, 1.159, 0.0], "its_length_ang": 2.318, "gap_between_the_atomic_planes_ang": 0.82}, "straight_path": {"highest_energy_mJ_per_m2": {"r2SCAN": 1321, "HSE06": 1335, "PBEsol": 1278, "LDA": 1319}, "agreement": "The methods agree on the sign. They span 57, or 4% of their mean size.", "its_share_of_the_vector": 0.5, "steepest_slope_r2SCAN_GPa": 18.53, "curve_r2SCAN": {"share_of_the_vector": [0.1, 0.2, 0.3, 0.4, 0.5, 0.6, 0.7, 0.8, 0.9, 1.0], "energy_mJ_per_m2": [210, 622, 998, 1238, 1321, 1250, 1022, 659, 258, 55.0], "restoring_stress_GPa": [15.75, 18.33, 13.7, 7.02, 0.25, -6.5, -13.15, -17.78, -15.3, 0.0], "expansion_along_the_normal_ang": [0.0, 0.08, 0.16, 0.21, 0.23, 0.21, 0.17, 0.1, 0.04, 0.01], "shortest_distance_across_the_plane_ang": ["As–Al 2.37", "As–Al 2.33", "As–Al 2.32", "As–Al 2.31", "As–Al 2.31", "As–Al 2.31", "As–Al 2.32", "As–Al 2.34", "As–Al 2.38", "As–Al 2.46"]}, "at_the_highest_point_r2SCAN": {"on_the_coarser_mesh_mJ_per_m2": 1335, "nearest_inequivalent_atoms": [{"element": "As", "height_ang": -3.82, "neighbours_ang": "1 Al at 2.454, 3 Al at 2.461", "bader_charge_e": -2.12}, {"element": "Al", "height_ang": -2.99, "neighbours_ang": "1 As at 2.419, 3 As at 2.461", "bader_charge_e": 2.11}, {"element": "As", "height_ang": -0.57, "neighbours_ang": "2 Al at 2.309, 1 Al at 2.419", "bader_charge_e": -2.1}, {"element": "Al", "height_ang": 0.57, "neighbours_ang": "2 As at 2.309, 1 As at 2.429", "bader_charge_e": 2.05}, {"element": "As", "height_ang": 3.0, "neighbours_ang": "1 Al at 2.429, 3 Al at 2.458", "bader_charge_e": -2.16}, {"element": "Al", "height_ang": 3.82, "neighbours_ang": "1 As at 2.449, 3 As at 2.458", "bader_charge_e": 2.1}], "cell_ang": [[4.016, 0.0, 0.0], [2.008, 3.478, 0.0], [-1.004, 1.739, 23.18]], "atoms_ang": ["Al 2.008 1.159 0.329", "As 2.008 1.159 2.784", "Al 4.016 2.318 3.608", "As 4.016 2.318 6.062", "Al 2.008 3.478 6.889", "As 2.008 3.478 9.308", "Al 3.012 1.739 10.449", "As 3.012 1.739 12.878", "Al 1.004 2.898 13.695", "As 1.004 2.898 16.145", "Al 3.012 4.057 16.962", "As 3.012 4.057 19.416", "Al 3.012 1.739 20.233", "As 3.012 1.739 22.689"]}}, "energy_at_the_straight_path's_end_mJ_per_m2": {"r2SCAN": 55.0, "HSE06": 53.0, "PBEsol": 45.2, "LDA": 47.6}, "perfect_crystal_r2SCAN": {"space_group": "F-43m (216)", "unstrained_cell_to_which_the_indices_refer": {"a_ang": 5.679, "b_ang": 5.679, "c_ang": 5.679, "alpha": 90.0, "beta": 90.0, "gamma": 90.0}, "bulk_modulus_at_fixed_shape_and_sites_GPa": 76, "unstrained_gap_eV": 1.81, "atoms": [{"element": "Al", "neighbours_ang": "4 As at 2.459", "bader_charge_e": 2.1}, {"element": "As", "neighbours_ang": "4 Al at 2.459", "bader_charge_e": -2.14}]}, "run_times": ["r²SCAN relaxation of the perfect crystal, in the DFT code (2 atoms): 7 s on 8 vCPUs (AMD EPYC).", "a search of paths of slip on the learned potential PET-MAD (8 atoms): 23 s on 16 vCPUs (AMD EPYC).", "r²SCAN single points of the perfect crystal, in the DFT code (14 atoms): 136 s on 8 vCPUs (Intel Xeon).", "r²SCAN relaxations and single points along a slip, in the DFT code, 2 runs (14 atoms): 179 to 1,053 s each on 16 vCPUs (Intel Xeon 6975P-C).", "HSE06 single points on r²SCAN's structures, in the DFT code (14 atoms): 338 s on 16 vCPUs (AMD EPYC 9755).", "PBEsol search for the perfect crystal's volume, in the DFT code (2 atoms): 4 s on 8 vCPUs (AMD EPYC).", "PBEsol single points on r²SCAN's structures, in the DFT code (14 atoms): 113 s on 16 vCPUs (Intel Xeon).", "LDA search for the perfect crystal's volume, in the DFT code (2 atoms): 10 s on 8 vCPUs (Intel Xeon).", "LDA single points on r²SCAN's structures, in the DFT code (14 atoms): 122 s on 16 vCPUs (AMD EPYC 9755)."]}